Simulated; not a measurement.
{"material": "Fm-3m Mg₂Si(111) on I-42d AgGaS₂(110)", "family": "junctions of semiconductors and insulators", "design": {"substrate": "AgGaS2", "film": "Mg2Si", "fit": 1}, "method": "One abrupt interface between two stoichiometric slabs in vacuum, at 0 K, with the film strained to the substrate. Indices are on the axes of each space group's standard setting. Each crystal was relaxed beforehand in r²SCAN+rVV10 in VASP. The learned potential PET-MAD ranked its faces and endings, and with D3 chose the arrangement, and but for magnetic metals and some other magnets set the film's thinning and inner displacements and each slab's far face, which DFT holds as they are. r²SCAN+rVV10 in our DFT code (PAW, 480 eV, dipole correction) relaxed up to 6 Å on each side of the interface, and the same atoms of each slab alone, for up to three pairs of endings. The values are those of the pair with the highest work of separation less the cost of its two cuts, which is the potential's less what the bare slabs gain in DFT. Band edges are those of the unstrained bulk crystals in HSE06, plus any spin–orbit shift from r²SCAN in VASP, lined up by the atoms' potentials in each slab's middle, and followed to the interface along any field there.", "check_against_measurements": {"summary": "The valence offsets were compared with published measurements on 103 pairs, whatever face was measured, and the conduction offsets on 40, many of them derived from measured gaps. They were 0.91 and 0.93 eV off (root mean square). Half of the valence offsets were within 0.38 eV, but 19 missed by over 1 eV, and the worst by 3.9 eV. Sorted afterwards, those with a face that is said to be made neutral by a partly filled plane, or with a warning of a field, did no better than predicting no change, and those with a gap of over 6 eV were about 1.2 eV off. The work and the dipole are unchecked. About a fifth of the library was added after this comparison: most of its magnets, ordered alloys and semimetals, every crystal of over 24 atoms, and those with Pr, Nd or a noble gas.", "properties": {"valence offset": {"bar": "missed, with a mean error in a change of 0.92 eV, against a bar of 0.35 and 1.76 for predicting no change", "least_change_taken_as_resolved": "0.95 eV"}, "conduction offset": {"bar": "missed, with a mean error in a change of 0.70 eV, against a bar of 0.35 and 1.42 for predicting no change", "least_change_taken_as_resolved": "0.95 eV"}}}, "known_limit": "Our DFT code often warns that a k-mesh, which is shifted off Γ, lacks the crystal's symmetry. For 107 bulk crystals with that warning, the HSE06 gaps were within 0.1 eV of VASP's. Its effect on the slabs is untested.", "warnings": ["Nothing tests how far the two crystals would react in time, or whether this interface could be grown. Other faces, endings or oxygen contents can give very different values."], "caution": "Some of these results are doubtful; see the notes after them.", "substrate": {"formula": "AgGaS2", "space_group": "I-42d", "lattice_lengths_A": [5.735, 5.735, 10.313], "face": "(110)", "cells_in_the_ending": 1, "outer_planes_before_relaxing": "AgGaS, S at 0.3 Å, AgGaS at 2.1 Å, S at 2.3 Å", "on_the_relaxed_bare_face": "each element's outermost atom lies at a depth of 0.0 Å for S, 1.0 Å for Ag and 1.0 Å for Ga", "hse06_gap_eV": 2.27, "r2scan_rvv10_gap_without_spin_orbit_coupling_eV": 1.56, "spin_orbit_coupling_included": true, "bare_ionisation_energy_eV": 6.52, "bare_electron_affinity_eV": 4.25}, "film": {"formula": "Mg2Si", "space_group": "Fm-3m", "lattice_lengths_A": [6.322, 6.322, 6.322], "face": "(111)", "cells_in_the_ending": 1, "outer_planes_before_relaxing": "Mg, Si at 0.9 Å, Mg at 1.8 Å", "on_the_relaxed_bare_face": "each element's outermost atom lies at a depth of 0.0 Å for Mg and 0.6 Å for Si", "note": "The lattice lengths are the unstrained crystal's, and the bare levels the strained film's.", "hse06_gap_eV": 0.54, "r2scan_rvv10_gap_without_spin_orbit_coupling_eV": 0.4, "spin_orbit_coupling_included": false, "bare_ionisation_energy_eV": 3.6, "bare_electron_affinity_eV": 3.06}, "fit": "7 cells of Mg₂Si(111) on 3 of AgGaS₂(110), with [1-21] along [1-10], in 125.5 Å² and 279 atoms; the film is strained by +4.8% and −1.1% in the plane and −0.6% along its normal", "values": {"valence_offset_eV": 1.05, "conduction_offset_eV": -0.69, "work_of_separation_J_per_m2": 1.0, "shortest_distance_across_A": 2.39, "interface_dipole_eV": -1.87, "alignment": "straddling (type I), with the lower conduction edge in Mg₂Si and the higher valence edge in Mg₂Si"}, "standard_errors": {}, "definitions": {"valence_offset_eV": "The film's valence edge less the substrate's.", "conduction_offset_eV": "The film's conduction edge less the substrate's.", "work_of_separation_J_per_m2": "The energy to part the interface into two relaxed slabs, with the film still strained.", "shortest_distance_across_A": "The shortest distance between an atom of the substrate and one of the film.", "interface_dipole_eV": "How far joining raises the film's levels against the substrate's, from where a common vacuum level puts them."}, "search": ["the learned potential PET-MAD, with D3's dispersion, relaxed 32 placings, and has a work of separation of 1.10 J/m² for this one", "AgGaS₂ ends, before relaxing and in one cell of its face, in AgGaS, S at 0.3 Å, AgGaS at 2.1 Å, S at 2.3 Å", "Mg₂Si ends, before relaxing and in one cell of its face, in Mg, Si at 0.9 Å, Mg at 1.8 Å"], "other_endings": [], "bonding": "shortest distance across 2.39 Å (Mg–S, the film's atom first); contacts within 1.17 times their covalent radii and 0.7 Å of both atoms' shortest: Mg–S 6.4 per nm² at 2.39–2.75 Å, Si–Ga 2.4 per nm² at 2.47–2.61 Å, Si–Ag 2.4 per nm² at 2.50–2.58 Å, Mg–Ag 4.8 per nm² at 2.76–3.11 Å, Mg–Ga 1.6 per nm² at 2.89–3.06 Å", "structure": {"cell_A": [[5.013, 6.375, 0.0], [-14.667, 6.375, 0.0], [0.0, 0.0, 60.48]], "symbols": "S Ag Ga S S Ag Ga S S Ag Ga S S Ag Ga S S Ag Ga S S Ag Ga S S Ag Ga S S Ag Ga S S Ag Ga S S Ag Ga S S Ag Ga S S Ag Ga S S Ag Ga S S Ag Ga S S Ag Ga S S Ag Ga S S Ag Ga S S Ag Ga S S Ag Ga S S Ag Ga S S Ag Ga S S Ag Ga S S Ag Ga S S Ag Ga S S Ag Ga S S Ag Ga S S Ag Ga S S Ag Ga S S Ag Ga S S Ag Ga S S Ag Ga S S Ag Ga S S Ag Ga S Mg Si Mg Mg Si Mg Mg Si Mg Mg Si Mg Mg Si Mg Mg Si Mg Mg Si Mg Mg Si Mg Mg Si Mg Mg Si Mg Mg Si Mg Mg Si Mg Mg Si Mg Mg Si Mg Mg Si Mg Mg Si Mg Mg Si Mg Mg Si Mg Mg Si Mg Mg Si Mg Mg Si Mg Mg Si Mg Mg Si Mg Mg Si Mg Mg Si Mg Mg Si Mg Mg Si Mg Mg Si Mg Mg Si Mg Mg Si Mg Mg Si Mg Mg Si Mg Mg Si Mg Mg Si Mg Mg Si Mg Mg Si Mg Mg Si Mg Mg Si Mg Mg Si Mg Mg Si Mg Mg Si Mg Mg Si Mg Mg Si Mg Mg Si Mg Mg Si Mg Mg Si Mg Mg Si Mg Mg Si Mg Mg Si Mg", "substrate_atoms": 132, "positions_from_the_learned_potential_A": [[-10.27, 5.71, 7.29], [-5.84, 9.91, 8.26], [-8.57, 6.54, 8.32], [-8.06, 8.69, 7.95], [-8.67, 11.9, 9.71], [-4.6, 6.26, 9.6], [-8.9, 9.62, 9.84], [-4.47, 8.81, 10.06], [-7.79, 8.91, 11.72], [-8.13, 6.39, 11.9], [-5.61, 9.56, 11.88], [-10.49, 5.46, 11.99], [-4.68, 8.64, 13.75], [-8.88, 9.56, 13.9], [-4.83, 6.38, 13.9], [-8.55, 12.07, 14.06], [-10.28, 5.7, 15.78], [-5.6, 9.56, 15.93], [-8.11, 6.38, 15.93], [-7.96, 8.64, 16.08], [-8.74, 11.83, 17.8], [-4.83, 6.38, 17.96], [-8.88, 9.56, 17.96], [-4.49, 8.89, 18.11], [-7.77, 8.89, 19.83], [-8.11, 6.38, 19.98], [-5.6, 9.56, 19.98], [-10.47, 5.46, 20.14], [-4.68, 8.64, 21.86], [-8.88, 9.56, 22.01], [-4.83, 6.38, 22.01], [-8.55, 12.07, 22.17], [-10.23, 5.64, 23.81], [-5.64, 9.49, 24.03], [-8.11, 6.41, 24.02], [-7.99, 8.68, 24.14], [-8.78, 11.88, 25.94], [-4.93, 6.65, 25.59], [-8.82, 9.61, 26.02], [-4.33, 9.02, 26.11], [-7.34, 8.96, 27.68], [-7.95, 6.57, 28.36], [-5.1, 9.69, 28.15], [-10.32, 5.58, 27.9], [2.85, 5.71, 7.29], [2.27, 3.53, 8.26], [4.55, 6.54, 8.32], [0.04, 2.32, 7.95], [-0.56, 5.52, 9.71], [-11.16, 6.26, 9.6], [-0.79, 3.25, 9.84], [-11.03, 8.81, 10.06], [0.32, 2.53, 11.72], [-0.02, 0.02, 11.9], [2.5, 3.18, 11.88], [2.63, 5.46, 11.99], [-11.24, 8.64, 13.75], [-0.77, 3.19, 13.9], [-11.39, 6.38, 13.9], [-0.44, 5.7, 14.06], [2.84, 5.7, 15.78], [2.51, 3.19, 15.93], [0.0, 0.0, 15.93], [0.14, 2.27, 16.08], [-0.63, 5.46, 17.8], [-11.39, 6.38, 17.96], [-0.77, 3.19, 17.96], [-11.05, 8.89, 18.11], [0.33, 2.51, 19.83], [0.0, 0.0, 19.98], [2.51, 3.19, 19.98], [2.65, 5.46, 20.14], [-11.24, 8.64, 21.86], [-0.77, 3.19, 22.01], [-11.39, 6.38, 22.01], [-0.44, 5.7, 22.17], [2.86, 5.59, 23.84], [-12.13, 9.34, 24.22], [-0.03, 0.04, 24.02], [0.04, 2.32, 24.25], [-0.59, 5.52, 25.95], [-11.48, 6.47, 25.77], [-0.81, 3.24, 26.2], [-10.9, 8.82, 26.44], [0.52, 2.44, 27.83], [-7.96, 11.88, 28.42], [2.58, 3.41, 28.2], [2.92, 5.58, 27.83], [-3.71, 5.71, 7.29], [-4.29, 3.53, 8.26], [-2.01, 6.54, 8.32], [-1.5, 8.69, 7.95], [-7.12, 5.52, 9.71], [1.96, 6.26, 9.6], [-7.35, 3.25, 9.84], [-2.92, 2.44, 10.06], [-1.23, 8.91, 11.72], [-1.57, 6.39, 11.9], [-4.06, 3.18, 11.88], [-3.93, 5.46, 11.99], [-3.14, 2.27, 13.75], [-7.33, 3.19, 13.9], [1.73, 6.38, 13.9], [-7.0, 5.7, 14.06], [-3.72, 5.7, 15.78], [-4.05, 3.19, 15.93], [-1.55, 6.38, 15.93], [-1.4, 8.64, 16.08], [-7.19, 5.46, 17.8], [1.73, 6.38, 17.96], [-7.33, 3.19, 17.96], [-2.95, 2.51, 18.11], [-1.21, 8.89, 19.83], [-1.55, 6.38, 19.98], [-4.05, 3.19, 19.98], [-3.91, 5.46, 20.14], [-3.14, 2.27, 21.86], [-2.32, 9.56, 22.01], [1.73, 6.38, 22.01], [-7.0, 5.7, 22.17], [-3.63, 5.56, 23.8], [-3.77, 2.98, 24.36], [-1.53, 6.41, 24.04], [-1.23, 8.68, 24.14], [-7.17, 5.62, 25.93], [1.7, 6.69, 25.74], [-7.23, 3.33, 25.91], [-2.98, 2.59, 26.9], [-6.33, 2.85, 27.93], [-1.16, 6.48, 28.27], [-4.36, 3.97, 28.43], [-3.8, 6.0, 27.79], [-5.97, 6.5, 53.19], [-4.3, 8.62, 52.56], [-6.86, 8.94, 51.57], [-4.27, 8.66, 49.8], [-6.85, 8.96, 48.87], [-5.95, 6.52, 47.99], [-6.84, 8.96, 46.17], [-5.95, 6.53, 45.26], [-4.28, 8.65, 44.36], [-5.94, 6.53, 42.54], [-4.27, 8.65, 41.64], [-6.85, 8.95, 40.73], [-4.27, 8.66, 38.91], [-6.85, 8.96, 38.01], [-5.95, 6.52, 37.11], [-6.84, 8.96, 35.28], [-5.91, 6.56, 34.37], [-4.25, 8.69, 33.4], [-5.96, 6.53, 31.64], [-4.37, 8.82, 30.52], [-7.11, 8.95, 30.11], [-9.45, 9.23, 53.19], [-7.78, 11.35, 52.56], [-10.34, 11.67, 51.57], [-7.75, 11.39, 49.8], [-10.32, 11.69, 48.87], [-9.42, 9.26, 47.99], [-10.32, 11.7, 46.17], [-9.42, 9.26, 45.26], [-7.75, 11.38, 44.36], [-9.42, 9.27, 42.54], [-7.75, 11.39, 41.64], [-10.33, 11.69, 40.73], [-7.75, 11.39, 38.91], [-10.32, 11.69, 38.01], [-9.42, 9.26, 37.11], [-10.32, 11.7, 35.28], [-9.44, 9.26, 34.4], [-7.77, 11.4, 33.52], [-9.5, 9.3, 31.71], [-7.84, 11.39, 30.87], [4.3, 5.51, 29.87], [-10.22, 4.68, 53.19], [-8.54, 6.8, 52.56], [-11.11, 7.11, 51.57], [-8.52, 6.83, 49.8], [-11.09, 7.14, 48.87], [-10.19, 4.7, 47.99], [-11.09, 7.14, 46.17], [-10.19, 4.71, 45.26], [-8.52, 6.83, 44.36], [-10.19, 4.71, 42.54], [-8.52, 6.83, 41.64], [-11.1, 7.13, 40.73], [-8.51, 6.84, 38.91], [-11.09, 7.14, 38.01], [-10.19, 4.7, 37.11], [-11.09, 7.14, 35.28], [-10.19, 4.7, 34.39], [-8.49, 6.83, 33.52], [-10.19, 4.75, 31.68], [-8.48, 6.77, 30.87], [-10.96, 7.04, 29.83], [1.75, 5.59, 53.19], [-1.6, 1.34, 52.56], [0.85, 8.03, 51.57], [-1.57, 1.37, 49.8], [0.87, 8.05, 48.87], [1.77, 5.61, 47.99], [0.87, 8.05, 46.17], [1.77, 5.62, 45.26], [-1.57, 1.36, 44.36], [1.78, 5.62, 42.54], [-1.57, 1.37, 41.64], [0.87, 8.04, 40.73], [-1.57, 1.37, 38.91], [0.87, 8.05, 38.01], [1.77, 5.61, 37.11], [0.87, 8.05, 35.28], [1.76, 5.59, 34.41], [-1.57, 1.37, 33.56], [1.8, 5.71, 31.71], [-1.6, 1.39, 30.96], [1.63, 7.29, 29.01], [-13.69, 7.41, 53.19], [-12.02, 9.53, 52.56], [0.08, 3.47, 51.57], [-11.99, 9.57, 49.8], [0.1, 3.49, 48.87], [-13.67, 7.44, 47.99], [0.1, 3.5, 46.17], [-13.66, 7.44, 45.26], [-12.0, 9.56, 44.36], [-13.66, 7.44, 42.54], [-11.99, 9.56, 41.64], [0.1, 3.49, 40.73], [-11.99, 9.57, 38.91], [0.1, 3.49, 38.01], [-13.67, 7.44, 37.11], [0.1, 3.5, 35.28], [-13.65, 7.45, 34.42], [-12.02, 9.55, 33.5], [-13.68, 7.44, 31.68], [-11.98, 9.48, 30.69], [-0.04, 3.41, 29.97], [-1.73, 8.32, 53.19], [-5.07, 4.07, 52.56], [-7.63, 4.38, 51.57], [-5.04, 4.1, 49.8], [-7.62, 4.4, 48.87], [-1.71, 8.35, 47.99], [-7.61, 4.41, 46.17], [-1.7, 8.35, 45.26], [-5.05, 4.1, 44.36], [-1.7, 8.36, 42.54], [-5.04, 4.1, 41.64], [-7.62, 4.4, 40.73], [-5.04, 4.11, 38.91], [-7.62, 4.4, 38.01], [-1.71, 8.35, 37.11], [-7.61, 4.41, 35.28], [-1.7, 8.36, 34.33], [-5.0, 4.12, 33.54], [-1.34, 8.36, 31.59], [-4.92, 4.15, 30.85], [-7.43, 4.29, 29.84], [-2.5, 3.77, 53.19], [-0.83, 5.89, 52.56], [-3.39, 6.2, 51.57], [-0.8, 5.92, 49.8], [-3.37, 6.22, 48.87], [-2.48, 3.79, 47.99], [-3.37, 6.23, 46.17], [-2.47, 3.8, 45.26], [-0.8, 5.92, 44.36], [-2.47, 3.8, 42.54], [-0.8, 5.92, 41.64], [-3.38, 6.22, 40.73], [-0.8, 5.93, 38.91], [-3.37, 6.23, 38.01], [-2.48, 3.79, 37.11], [-3.37, 6.23, 35.28], [-2.46, 3.82, 34.43], [-0.81, 5.9, 33.45], [-2.47, 3.74, 31.71], [-0.72, 5.9, 30.7], [-3.35, 6.37, 30.1]], "relaxed_positions_A": [[-10.27, 5.71, 7.29], [-5.84, 9.91, 8.26], [-8.57, 6.54, 8.32], [-8.06, 8.69, 7.95], [-8.67, 11.9, 9.71], [-4.6, 6.26, 9.6], [-8.9, 9.62, 9.84], [-4.47, 8.81, 10.06], [-7.79, 8.91, 11.72], [-8.13, 6.39, 11.9], [-5.61, 9.56, 11.88], [-10.49, 5.46, 11.99], [-4.68, 8.64, 13.75], [-8.88, 9.56, 13.9], [-4.83, 6.38, 13.9], [-8.55, 12.07, 14.06], [-10.28, 5.7, 15.78], [-5.6, 9.56, 15.93], [-8.11, 6.38, 15.93], [-7.96, 8.64, 16.08], [-8.74, 11.83, 17.8], [-4.83, 6.38, 17.96], [-8.88, 9.56, 17.96], [-4.49, 8.89, 18.11], [-7.77, 8.89, 19.83], [-8.11, 6.38, 19.98], [-5.6, 9.56, 19.98], [-10.47, 5.46, 20.14], [-4.68, 8.64, 21.86], [-8.88, 9.56, 22.01], [-4.83, 6.38, 22.01], [-8.55, 12.07, 22.17], [-10.23, 5.65, 23.81], [-5.62, 9.51, 24.06], [-8.1, 6.41, 24.03], [-7.98, 8.67, 24.13], [-8.76, 11.87, 25.92], [-4.94, 6.63, 25.64], [-8.81, 9.61, 26.02], [-4.32, 9.01, 26.13], [-7.34, 8.92, 27.66], [-7.99, 6.55, 28.35], [-5.11, 9.68, 28.17], [-10.36, 5.57, 27.9], [2.85, 5.71, 7.29], [2.27, 3.53, 8.26], [4.55, 6.54, 8.32], [0.04, 2.32, 7.95], [-0.56, 5.52, 9.71], [-11.16, 6.26, 9.6], [-0.79, 3.25, 9.84], [-11.03, 8.81, 10.06], [0.32, 2.53, 11.72], [-0.02, 0.02, 11.9], [2.5, 3.18, 11.88], [2.63, 5.46, 11.99], [-11.24, 8.64, 13.75], [-0.77, 3.19, 13.9], [-11.39, 6.38, 13.9], [-0.44, 5.7, 14.06], [2.84, 5.7, 15.78], [2.51, 3.19, 15.93], [0.0, 0.0, 15.93], [0.14, 2.27, 16.08], [-0.63, 5.46, 17.8], [-11.39, 6.38, 17.96], [-0.77, 3.19, 17.96], [-11.05, 8.89, 18.11], [0.33, 2.51, 19.83], [0.0, 0.0, 19.98], [2.51, 3.19, 19.98], [2.65, 5.46, 20.14], [-11.24, 8.64, 21.86], [-0.77, 3.19, 22.01], [-11.39, 6.38, 22.01], [-0.44, 5.7, 22.17], [2.86, 5.59, 23.84], [-12.11, 9.37, 24.24], [-0.03, 0.03, 24.03], [0.06, 2.31, 24.23], [-0.56, 5.5, 25.94], [-11.47, 6.49, 25.77], [-0.8, 3.21, 26.18], [-10.9, 8.84, 26.45], [0.54, 2.41, 27.82], [-8.02, 11.91, 28.44], [2.57, 3.42, 28.23], [2.95, 5.59, 27.8], [-3.71, 5.71, 7.29], [-4.29, 3.53, 8.26], [-2.01, 6.54, 8.32], [-1.5, 8.69, 7.95], [-7.12, 5.52, 9.71], [1.96, 6.26, 9.6], [-7.35, 3.25, 9.84], [-2.92, 2.44, 10.06], [-1.23, 8.91, 11.72], [-1.57, 6.39, 11.9], [-4.06, 3.18, 11.88], [-3.93, 5.46, 11.99], [-3.14, 2.27, 13.75], [-7.33, 3.19, 13.9], [1.73, 6.38, 13.9], [-7.0, 5.7, 14.06], [-3.72, 5.7, 15.78], [-4.05, 3.19, 15.93], [-1.55, 6.38, 15.93], [-1.4, 8.64, 16.08], [-7.19, 5.46, 17.8], [1.73, 6.38, 17.96], [-7.33, 3.19, 17.96], [-2.95, 2.51, 18.11], [-1.21, 8.89, 19.83], [-1.55, 6.38, 19.98], [-4.05, 3.19, 19.98], [-3.91, 5.46, 20.14], [-3.14, 2.27, 21.86], [-2.32, 9.56, 22.01], [1.73, 6.38, 22.01], [-7.0, 5.7, 22.17], [-3.63, 5.57, 23.8], [-3.79, 3.01, 24.35], [-1.52, 6.39, 24.05], [-1.24, 8.66, 24.13], [-7.18, 5.59, 25.94], [1.7, 6.72, 25.73], [-7.21, 3.3, 25.91], [-2.95, 2.61, 26.82], [-6.29, 2.81, 27.93], [-1.07, 6.4, 28.31], [-4.37, 3.98, 28.48], [-3.71, 5.95, 27.77], [-5.98, 6.5, 53.25], [-4.31, 8.62, 52.62], [-6.87, 8.94, 51.63], [-4.28, 8.65, 49.86], [-6.85, 8.96, 48.93], [-5.95, 6.52, 48.05], [-6.85, 8.96, 46.22], [-5.95, 6.53, 45.32], [-4.28, 8.65, 44.42], [-5.95, 6.53, 42.6], [-4.28, 8.65, 41.69], [-6.86, 8.95, 40.79], [-4.28, 8.66, 38.97], [-6.85, 8.96, 38.07], [-5.95, 6.52, 37.16], [-6.85, 8.96, 35.34], [-5.9, 6.55, 34.4], [-4.26, 8.71, 33.45], [-5.98, 6.56, 31.65], [-4.4, 8.81, 30.53], [-7.14, 8.97, 30.1], [-9.45, 9.23, 53.25], [-7.78, 11.35, 52.62], [-10.34, 11.67, 51.63], [-7.75, 11.39, 49.86], [-10.33, 11.69, 48.93], [-9.43, 9.26, 48.05], [-10.32, 11.69, 46.22], [-9.42, 9.26, 45.32], [-7.76, 11.38, 44.42], [-9.42, 9.27, 42.6], [-7.75, 11.39, 41.69], [-10.33, 11.68, 40.79], [-7.75, 11.39, 38.97], [-10.33, 11.69, 38.07], [-9.43, 9.26, 37.16], [-10.32, 11.69, 35.34], [-9.44, 9.25, 34.43], [-7.79, 11.41, 33.55], [-9.52, 9.3, 31.72], [-7.85, 11.41, 30.88], [4.27, 5.51, 29.9], [-10.22, 4.68, 53.25], [-8.55, 6.8, 52.62], [-11.11, 7.11, 51.63], [-8.52, 6.83, 49.86], [-11.1, 7.13, 48.93], [-10.2, 4.7, 48.05], [-11.09, 7.14, 46.22], [-10.19, 4.71, 45.32], [-8.53, 6.83, 44.42], [-10.19, 4.71, 42.6], [-8.52, 6.83, 41.69], [-11.1, 7.13, 40.79], [-8.52, 6.84, 38.97], [-11.1, 7.14, 38.07], [-10.2, 4.7, 37.16], [-11.09, 7.14, 35.34], [-10.21, 4.7, 34.43], [-8.48, 6.82, 33.54], [-10.2, 4.75, 31.69], [-8.5, 6.77, 30.87], [-10.98, 7.02, 29.85], [1.74, 5.59, 53.25], [-1.6, 1.33, 52.62], [0.85, 8.02, 51.63], [-1.57, 1.37, 49.86], [0.87, 8.04, 48.93], [1.76, 5.61, 48.05], [0.87, 8.05, 46.22], [1.77, 5.62, 45.32], [-1.58, 1.36, 44.42], [1.77, 5.62, 42.6], [-1.57, 1.37, 41.69], [0.86, 8.04, 40.79], [-1.57, 1.37, 38.97], [0.87, 8.05, 38.07], [1.76, 5.61, 37.16], [0.87, 8.05, 35.34], [1.76, 5.59, 34.45], [-1.59, 1.37, 33.59], [1.76, 5.71, 31.73], [-1.62, 1.39, 30.98], [1.68, 7.32, 28.98], [-13.69, 7.41, 53.25], [-12.02, 9.53, 52.62], [0.08, 3.47, 51.63], [-12.0, 9.57, 49.86], [0.1, 3.49, 48.93], [-13.67, 7.43, 48.05], [0.1, 3.5, 46.22], [-13.67, 7.44, 45.32], [-12.0, 9.56, 44.42], [-13.66, 7.44, 42.6], [-12.0, 9.56, 41.69], [0.09, 3.49, 40.79], [-11.99, 9.57, 38.97], [0.1, 3.49, 38.07], [-13.67, 7.43, 37.16], [0.1, 3.5, 35.34], [-13.66, 7.46, 34.46], [-12.02, 9.55, 33.55], [-13.7, 7.43, 31.71], [-12.01, 9.49, 30.71], [-0.06, 3.38, 29.96], [-1.73, 8.32, 53.25], [-5.08, 4.07, 52.62], [-7.64, 4.38, 51.63], [-5.05, 4.1, 49.86], [-7.62, 4.4, 48.93], [-1.71, 8.35, 48.05], [-7.62, 4.41, 46.22], [-1.71, 8.35, 45.32], [-5.05, 4.1, 44.42], [-1.7, 8.35, 42.6], [-5.05, 4.1, 41.69], [-7.63, 4.4, 40.79], [-5.04, 4.1, 38.97], [-7.62, 4.4, 38.07], [-1.71, 8.35, 37.16], [-7.62, 4.41, 35.34], [-1.71, 8.36, 34.37], [-4.99, 4.11, 33.58], [-1.32, 8.33, 31.61], [-4.94, 4.16, 30.87], [-7.45, 4.27, 29.83], [-2.5, 3.76, 53.25], [-0.83, 5.89, 52.62], [-3.39, 6.2, 51.63], [-0.8, 5.92, 49.86], [-3.38, 6.22, 48.93], [-2.48, 3.79, 48.05], [-3.37, 6.23, 46.22], [-2.48, 3.8, 45.32], [-0.81, 5.92, 44.42], [-2.47, 3.8, 42.6], [-0.8, 5.92, 41.69], [-3.38, 6.22, 40.79], [-0.8, 5.93, 38.97], [-3.38, 6.22, 38.07], [-2.48, 3.79, 37.16], [-3.37, 6.23, 35.34], [-2.46, 3.82, 34.48], [-0.81, 5.9, 33.5], [-2.48, 3.75, 31.75], [-0.76, 5.86, 30.75], [-3.37, 6.38, 30.09]], "largest_force_eV_per_A": 0.018}, "notes_on_the_results": {"warnings": ["The joined cell has rearranged, moving an atom of Ag in AgGaS₂ by 1.9 Å and an atom of Mg in Mg₂Si by 1.4 Å, and another search could end elsewhere."]}, "run_times": ["structure search with the learned potential PET-MAD and D3 (279 atoms): 652 s on 16 vCPUs (AMD EPYC).", "r²SCAN+rVV10 potentials and edges of a bulk crystal in our DFT code, 2 runs (3 to 8 atoms): 5 to 6 s each on 16 vCPUs (AMD EPYC).", "HSE06 band edges of a bulk crystal in our DFT code, 2 runs (3 to 8 atoms): 7 to 11 s each on 16 vCPUs (AMD EPYC).", "r²SCAN+rVV10 relaxation of a slab in our DFT code, 3 runs (132 to 279 atoms): 67 to 2,175 s each on 16 vCPUs (AMD EPYC, Intel Xeon).", "r²SCAN+rVV10 single point of a slab in our DFT code (279 atoms): 233 s on 60 vCPUs (Intel Xeon).", "r²SCAN+rVV10 single point of a slab in our DFT code, 2 runs (132 to 147 atoms): 102 to 123 s each on 16 vCPUs (AMD EPYC)."]}